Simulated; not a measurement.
{"material": "I4/mcm Zr₂Si(101) on P6₃mc ZnO(10-10)", "family": "metals on semiconductors and insulators", "design": {"substrate": "ZnO", "film": "Zr2Si", "fit": 1}, "method": "One abrupt interface between two stoichiometric slabs in vacuum, at 0 K, with the film strained to the substrate. Indices are on the axes of each space group's standard setting. Each crystal was relaxed beforehand in r²SCAN+rVV10 in VASP. The learned potential PET-MAD ranked its faces and endings, and with D3 chose the arrangement, and but for magnetic metals and some other magnets set the film's thinning and inner displacements and each slab's far face, which DFT holds as they are. r²SCAN+rVV10 in our DFT code (PAW, 480 eV, dipole correction) relaxed up to 6 Å on each side of the interface, and the same atoms of each slab alone, for up to three pairs of endings. The values are those of the pair with the highest work of separation less the cost of its two cuts, which is the potential's less what the bare slabs gain in DFT. Band edges are those of the unstrained bulk crystals in HSE06, plus any spin–orbit shift from r²SCAN in VASP, lined up by the atoms' potentials in each slab's middle, and followed to the interface along any field there.", "check_against_measurements": {"summary": "The barriers were compared with published measurements on 249 pairs, whatever face was measured and with a pair's two barriers related by its measured gap, and were 0.45 eV off for electrons and 0.53 for holes (root mean square), with the largest misses on wide gaps. Their differences between two substrates under one metal beat predicting none, though for electrons only narrowly without the gaps of over 5 eV, but those between two metals on one substrate didn't: they were 0.44 eV off against 0.38, though 70% of those measured at 0.2 eV or more had the right sign. The works were compared with those of 62 pairs, mostly from liquid drops on ceramics or glass and then raised by 28% (the median by which the solid metals' calculated surface energies exceed their liquids' measured surface tensions), and were 0.76 J/m² too high on average, most of all on nitrides, SiC and diamond, and their differences were worse than predicting none (1.04 against 0.54 J/m²). The dipole is unchecked. Where two metals' barriers were calculated to differ by 0.65 eV or more, the measured difference was typically a third of that, so a ranking of metals is the calculation's, and may not hold in real contacts. The 25 electron barriers that were calculated at 0.6 eV or less, with 1.5 eV or more for holes, were 0.5 eV too low on average. About a fifth of the library was added after this comparison: most of its magnets, ordered alloys and semimetals, every crystal of over 24 atoms, and those with Pr, Nd or a noble gas. Eleven electron barriers with those metals, seven of them Cr's, were then 0.77 eV off, or 0.43 without Cr on BN, which was 2.2 eV too low. Three more were stopped unfinished.", "properties": {"electron barrier": {"bar": "missed, with an error in a change of substrate of 0.63 eV, against a bar of 0.40 and 1.31 for predicting no change", "least_change_taken_as_resolved": "0.65 eV"}, "hole barrier": {"bar": "missed, with an error in a change of substrate of 0.80 eV, against a bar of 0.40 and 1.71 for predicting no change", "least_change_taken_as_resolved": "0.8 eV"}}, "failed": {"a barrier's change between two metals on one substrate": "an error of 0.44 eV, against a bar of 0.40 and 0.38 for predicting no change", "work of separation": "an error in a change of 1.04 J/m², against a bar of 0.45 and 0.54 for predicting no change"}}, "known_limit": "Against measurements of liquid metals on crystals with a gap, this method's works of separation did worse than predicting no change. They are those of ideal, clean faces, and can be many times the measured ones, above all on diamond, SiC and nitrides.", "warnings": ["Nothing tests how far the two crystals would react in time, or whether this interface could be grown. Other faces, endings or oxygen contents can give very different values."], "caution": "Some of these results are doubtful; see the notes after them.", "substrate": {"formula": "ZnO", "space_group": "P6_3mc", "lattice_lengths_A": [3.232, 3.232, 5.202], "face": "(10-10)", "cells_in_the_ending": 1, "outer_planes_before_relaxing": "ZnO, ZnO at 0.9 Å, ZnO at 2.8 Å", "on_the_relaxed_bare_face": "each element's outermost atom lies at a depth of 0.0 Å for O and 0.3 Å for Zn", "hse06_gap_eV": 2.52, "r2scan_rvv10_gap_without_spin_orbit_coupling_eV": 1.19, "spin_orbit_coupling_included": true, "bare_ionisation_energy_eV": 7.07, "bare_electron_affinity_eV": 4.55}, "film": {"formula": "Zr2Si", "space_group": "I4/mcm", "lattice_lengths_A": [6.619, 6.619, 5.284], "face": "(101)", "cells_in_the_ending": 1, "outer_planes_before_relaxing": "Zr, Si at 0.4 Å, Zr at 0.8 Å, Zr at 2.1 Å", "on_the_relaxed_bare_face": "each element's outermost atom lies at a depth of 0.0 Å for Zr and 0.2 Å for Si", "note": "The lattice lengths are the unstrained crystal's, and the bare levels the strained film's.", "bare_work_function_eV": 3.34}, "fit": "3 cells of Zr₂Si(101) on 5 of ZnO(10-10), with [10-1] along [2-423], in 84.1 Å² and 214 atoms; the film is strained by +2.2% and −2.2% in the plane and −0.1% along its normal", "values": {"electron_barrier_eV": -0.13, "hole_barrier_eV": 2.66, "work_of_separation_J_per_m2": 2.41, "shortest_distance_across_A": 2.04, "interface_dipole_eV": -1.07}, "standard_errors": {"electron_barrier_eV": 0.2, "hole_barrier_eV": 0.2, "interface_dipole_eV": 0.2}, "definitions": {"electron_barrier_eV": "The substrate's conduction edge less the Fermi level.", "hole_barrier_eV": "The Fermi level less the substrate's valence edge.", "work_of_separation_J_per_m2": "The energy to part the interface into two relaxed slabs, with the film still strained.", "shortest_distance_across_A": "The shortest distance between an atom of the substrate and one of the film.", "interface_dipole_eV": "How far joining raises the film's levels against the substrate's, from where a common vacuum level puts them.", "standard_errors": "Rough allowances for tied endings, a field in a slab, charge in r²SCAN's bands or a semimetal's gap on the k-mesh. They aren't statistical, and leave out the method's own error."}, "search": ["the learned potential PET-MAD, with D3's dispersion, relaxed 32 placings, and has a work of separation of 2.55 J/m² for this one", "ZnO ends, before relaxing and in one cell of its face, in ZnO, ZnO at 0.9 Å, ZnO at 2.8 Å", "Zr₂Si ends, before relaxing and in one cell of its face, in Zr, Si at 0.4 Å, Zr at 0.8 Å, Zr at 2.1 Å"], "other_endings": [], "bonding": "shortest distance across 2.04 Å (Zr–O, the film's atom first); contacts within 1.17 times their covalent radii and 0.7 Å of both atoms' shortest: Zr–O 5.9 per nm² at 2.04–2.25 Å, Si–Zn 4.8 per nm² at 2.40–2.69 Å, Zr–Zn 4.8 per nm² at 2.77–2.98 Å", "structure": {"cell_A": [[-6.464, 5.202, 0.0], [-3.232, -10.404, 0.0], [0.0, 0.0, 48.0]], "symbols": "Zn O Zn O Zn O Zn O Zn O Zn O Zn O Zn O Zn O Zn O Zn O Zn O Zn O Zn O Zn O Zn O Zn O Zn O Zn O Zn O Zn O Zn O Zn O Zn O Zn O Zn O Zn O Zn O Zn O Zn O Zn O Zn O Zn O Zn O Zn O Zn O Zn O Zn O Zn O Zn O Zn O Zn O Zn O Zn O Zn O Zn O Zn O Zn O Zn O Zn O Zn O Zn O Zn O Zn O Zn O Zn O Zn O Zn O Zn O Zn O Zn O Zn O Zn O Zn O Zn O Zn O Zn O Zn O Zn O Zn O Zn O Zn O Zn O Zn O Zn O Zn O Zn O Zn O Zn O Zn O Zr Si Zr Zr Si Zr Zr Si Zr Zr Si Zr Zr Si Zr Zr Si Zr Zr Si Zr Zr Si Zr Zr Si Zr Zr Si Zr Zr Si Zr Zr Si Zr Zr Si Zr Zr Si Zr Zr Si Zr Zr Si Zr Zr Si Zr Zr Si Zr", "substrate_atoms": 160, "positions_from_the_learned_potential_A": [[-4.86, -5.38, 7.75], [-4.85, -1.99, 7.43], [-3.23, -2.59, 8.23], [-3.24, -4.56, 8.35], [-3.23, -5.21, 10.26], [-3.23, -1.97, 10.18], [-4.85, -2.58, 11.1], [-4.85, -4.56, 11.13], [-4.85, -5.2, 12.99], [-4.85, -1.97, 12.99], [-3.23, -2.6, 13.92], [-3.23, -4.57, 13.92], [-3.23, -5.2, 15.79], [-3.23, -1.97, 15.79], [-4.85, -2.6, 16.72], [-4.85, -4.57, 16.72], [-4.85, -5.2, 18.59], [-4.85, -1.97, 18.59], [-3.23, -2.6, 19.52], [-3.23, -4.57, 19.52], [-3.23, -5.2, 21.38], [-3.23, -1.97, 21.38], [-4.85, -2.6, 22.32], [-4.85, -4.57, 22.32], [-4.82, -5.2, 24.18], [-4.85, -1.99, 24.21], [-6.49, -2.67, 25.04], [-6.48, -4.63, 25.12], [-3.12, -5.14, 27.04], [-3.26, -1.89, 26.98], [-4.93, -2.32, 27.9], [-4.86, -4.42, 27.76], [-4.86, -0.17, 7.75], [-4.85, 3.22, 7.43], [-6.47, -7.8, 8.23], [-3.24, 0.64, 8.35], [-3.23, -0.01, 10.26], [-6.47, -7.17, 10.18], [-4.85, 2.62, 11.1], [-4.85, 0.64, 11.13], [-4.85, 0.0, 12.99], [-4.85, 3.23, 12.99], [-6.46, -7.8, 13.92], [-3.23, 0.63, 13.92], [-3.23, 0.0, 15.79], [-6.46, -7.18, 15.79], [-4.85, 2.6, 16.72], [-4.85, 0.63, 16.72], [-4.85, 0.0, 18.59], [-4.85, 3.23, 18.59], [-6.46, -7.8, 19.52], [-3.23, 0.63, 19.52], [-3.23, 0.0, 21.38], [-6.46, -7.18, 21.38], [-4.85, 2.6, 22.32], [-4.85, 0.63, 22.32], [-4.83, -0.02, 24.15], [-4.86, 3.22, 24.18], [-6.47, 2.57, 25.06], [-6.47, 0.6, 25.06], [-3.24, 0.1, 26.99], [-6.48, -7.17, 26.91], [-4.77, 2.61, 27.98], [-4.96, 0.47, 27.98], [-8.09, -0.17, 7.75], [-1.62, -1.99, 7.43], [-6.47, 2.61, 8.23], [-6.47, 0.64, 8.35], [-6.47, -0.01, 10.26], [-6.47, 3.23, 10.18], [-1.62, -2.58, 11.1], [-1.62, -4.56, 11.13], [-1.62, -5.2, 12.99], [-1.62, -1.97, 12.99], [-6.46, 2.6, 13.92], [-6.46, 0.63, 13.92], [-6.46, 0.0, 15.79], [-6.46, 3.23, 15.79], [-1.62, -2.6, 16.72], [-1.62, -4.57, 16.72], [-1.62, -5.2, 18.59], [-1.62, -1.97, 18.59], [-6.46, 2.6, 19.52], [-6.46, 0.63, 19.52], [-6.46, 0.0, 21.38], [-6.46, 3.23, 21.38], [-1.62, -2.6, 22.32], [-1.62, -4.57, 22.32], [-1.65, -5.22, 24.14], [-1.63, -1.96, 24.19], [-3.23, -2.6, 25.1], [-3.21, -4.57, 25.17], [-6.55, -0.16, 26.8], [-6.46, 3.14, 26.94], [-1.68, -2.49, 27.94], [-1.46, -4.56, 28.02], [-1.62, -0.17, 7.75], [-4.85, -7.19, 7.43], [-3.23, -7.8, 8.23], [-3.24, -9.76, 8.35], [-6.47, 5.19, 10.26], [-3.23, -7.17, 10.18], [-4.85, -7.78, 11.1], [-1.62, 0.64, 11.13], [-1.62, 0.0, 12.99], [-4.85, -7.18, 12.99], [-3.23, -7.8, 13.92], [-3.23, -9.78, 13.92], [-3.23, -10.4, 15.79], [-3.23, -7.18, 15.79], [-4.85, -7.8, 16.72], [-1.62, 0.63, 16.72], [-1.62, 0.0, 18.59], [-4.85, -7.18, 18.59], [-3.23, -7.8, 19.52], [-3.23, -9.78, 19.52], [-3.23, -10.4, 21.38], [-3.23, -7.18, 21.38], [-4.85, -7.8, 22.32], [-1.62, 0.63, 22.32], [-1.61, 0.01, 24.17], [-4.8, -7.18, 24.21], [-6.45, -7.8, 25.04], [-3.24, 0.63, 25.13], [-6.42, 5.09, 26.93], [-3.1, -7.13, 27.05], [-4.83, -7.49, 27.87], [-1.55, 0.81, 27.76], [-8.09, -5.38, 7.75], [-8.08, -1.99, 7.43], [-6.47, -2.59, 8.23], [-6.47, -4.56, 8.35], [-6.47, -5.21, 10.26], [-6.47, -1.97, 10.18], [-8.08, -2.58, 11.1], [-8.08, -4.56, 11.13], [-8.08, -5.2, 12.99], [-8.08, -1.97, 12.99], [-6.46, -2.6, 13.92], [-6.46, -4.57, 13.92], [-6.46, -5.2, 15.79], [-6.46, -1.97, 15.79], [-8.08, -2.6, 16.72], [-8.08, -4.57, 16.72], [-8.08, -5.2, 18.59], [-8.08, -1.97, 18.59], [-6.46, -2.6, 19.52], [-6.46, -4.57, 19.52], [-6.46, -5.2, 21.38], [-6.46, -1.97, 21.38], [-8.08, -2.6, 22.32], [-8.08, -4.57, 22.32], [-8.09, -5.22, 24.14], [-8.09, -1.98, 24.18], [-3.2, -7.8, 25.16], [-3.21, -9.78, 25.14], [-6.57, -5.18, 26.97], [-6.61, -2.1, 26.92], [-8.08, -2.75, 28.21], [-8.15, -4.84, 28.19], [-1.52, -4.45, 40.57], [-6.75, -1.7, 40.35], [-4.05, -2.38, 39.87], [-4.15, -5.09, 38.68], [-7.95, -0.68, 38.26], [-6.64, -3.11, 37.88], [-4.04, -2.42, 36.59], [-2.75, -4.85, 36.2], [-5.46, -5.62, 35.82], [-6.68, -3.07, 34.53], [-4.0, -3.84, 34.16], [-2.69, -6.27, 33.75], [-5.5, -5.6, 32.52], [-5.25, -2.82, 32.11], [-2.6, -3.61, 31.75], [-2.72, -6.3, 30.45], [-6.5, -1.89, 30.08], [-5.14, -4.34, 29.77], [-6.9, -4.45, 40.57], [-5.68, -6.9, 40.35], [-2.97, -7.58, 39.87], [-9.54, -5.09, 38.68], [-6.87, -5.88, 38.26], [-5.56, -8.31, 37.88], [-2.96, -7.62, 36.59], [-8.13, -4.85, 36.2], [-1.15, -0.42, 35.82], [-5.61, -8.27, 34.53], [-2.93, -9.04, 34.16], [-8.1, -6.26, 33.73], [-1.21, -0.39, 32.51], [-4.2, -8.02, 32.11], [-7.99, -3.59, 31.73], [-8.13, -6.09, 30.2], [-5.49, -7.03, 30.18], [-4.24, -9.47, 29.74], [-2.59, 0.75, 40.57], [-1.37, -1.7, 40.35], [-5.13, 2.82, 39.87], [-5.23, 0.12, 38.68], [-2.56, -0.68, 38.26], [-1.25, -3.11, 37.88], [-5.12, 2.79, 36.59], [-3.82, 0.35, 36.2], [-6.53, -0.42, 35.82], [-1.28, -3.07, 34.51], [-5.08, 1.36, 34.14], [-3.79, -1.06, 33.75], [-6.56, -0.38, 32.4], [-6.31, 2.4, 32.01], [-3.68, 1.58, 31.71], [-3.83, -1.1, 30.42], [-1.12, -1.77, 30.18], [-6.38, 0.96, 29.52]], "relaxed_positions_A": [[-4.86, -5.38, 7.75], [-4.85, -1.99, 7.43], [-3.23, -2.59, 8.23], [-3.24, -4.56, 8.35], [-3.23, -5.21, 10.26], [-3.23, -1.97, 10.18], [-4.85, -2.58, 11.1], [-4.85, -4.56, 11.13], [-4.85, -5.2, 12.99], [-4.85, -1.97, 12.99], [-3.23, -2.6, 13.92], [-3.23, -4.57, 13.92], [-3.23, -5.2, 15.79], [-3.23, -1.97, 15.79], [-4.85, -2.6, 16.72], [-4.85, -4.57, 16.72], [-4.85, -5.2, 18.59], [-4.85, -1.97, 18.59], [-3.23, -2.6, 19.52], [-3.23, -4.57, 19.52], [-3.23, -5.2, 21.38], [-3.23, -1.97, 21.38], [-4.85, -2.6, 22.32], [-4.85, -4.57, 22.32], [-4.82, -5.2, 24.2], [-4.86, -2.0, 24.2], [-6.49, -2.67, 25.07], [-6.48, -4.63, 25.11], [-3.12, -5.13, 27.04], [-3.26, -1.87, 26.97], [-4.95, -2.29, 27.92], [-4.85, -4.4, 27.74], [-4.86, -0.17, 7.75], [-4.85, 3.22, 7.43], [-6.47, -7.8, 8.23], [-3.24, 0.64, 8.35], [-3.23, -0.01, 10.26], [-6.47, -7.17, 10.18], [-4.85, 2.62, 11.1], [-4.85, 0.64, 11.13], [-4.85, 0.0, 12.99], [-4.85, 3.23, 12.99], [-6.46, -7.8, 13.92], [-3.23, 0.63, 13.92], [-3.23, 0.0, 15.79], [-6.46, -7.18, 15.79], [-4.85, 2.6, 16.72], [-4.85, 0.63, 16.72], [-4.85, 0.0, 18.59], [-4.85, 3.23, 18.59], [-6.46, -7.8, 19.52], [-3.23, 0.63, 19.52], [-3.23, 0.0, 21.38], [-6.46, -7.18, 21.38], [-4.85, 2.6, 22.32], [-4.85, 0.63, 22.32], [-4.83, -0.03, 24.16], [-4.86, 3.21, 24.17], [-6.47, 2.56, 25.09], [-6.47, 0.59, 25.05], [-3.23, 0.12, 27.0], [-6.48, -7.17, 26.9], [-4.74, 2.57, 27.98], [-4.96, 0.49, 27.95], [-8.09, -0.17, 7.75], [-1.62, -1.99, 7.43], [-6.47, 2.61, 8.23], [-6.47, 0.64, 8.35], [-6.47, -0.01, 10.26], [-6.47, 3.23, 10.18], [-1.62, -2.58, 11.1], [-1.62, -4.56, 11.13], [-1.62, -5.2, 12.99], [-1.62, -1.97, 12.99], [-6.46, 2.6, 13.92], [-6.46, 0.63, 13.92], [-6.46, 0.0, 15.79], [-6.46, 3.23, 15.79], [-1.62, -2.6, 16.72], [-1.62, -4.57, 16.72], [-1.62, -5.2, 18.59], [-1.62, -1.97, 18.59], [-6.46, 2.6, 19.52], [-6.46, 0.63, 19.52], [-6.46, 0.0, 21.38], [-6.46, 3.23, 21.38], [-1.62, -2.6, 22.32], [-1.62, -4.57, 22.32], [-1.65, -5.23, 24.15], [-1.62, -1.96, 24.18], [-3.23, -2.58, 25.12], [-3.2, -4.56, 25.16], [-6.55, -0.17, 26.8], [-6.47, 3.13, 26.95], [-1.7, -2.48, 27.97], [-1.46, -4.54, 28.01], [-1.62, -0.17, 7.75], [-4.85, -7.19, 7.43], [-3.23, -7.8, 8.23], [-3.24, -9.76, 8.35], [-6.47, 5.19, 10.26], [-3.23, -7.17, 10.18], [-4.85, -7.78, 11.1], [-1.62, 0.64, 11.13], [-1.62, 0.0, 12.99], [-4.85, -7.18, 12.99], [-3.23, -7.8, 13.92], [-3.23, -9.78, 13.92], [-3.23, -10.4, 15.79], [-3.23, -7.18, 15.79], [-4.85, -7.8, 16.72], [-1.62, 0.63, 16.72], [-1.62, 0.0, 18.59], [-4.85, -7.18, 18.59], [-3.23, -7.8, 19.52], [-3.23, -9.78, 19.52], [-3.23, -10.4, 21.38], [-3.23, -7.18, 21.38], [-4.85, -7.8, 22.32], [-1.62, 0.63, 22.32], [-1.6, 0.02, 24.19], [-4.8, -7.18, 24.2], [-6.45, -7.8, 25.04], [-3.24, 0.63, 25.12], [-6.43, 5.08, 26.95], [-3.09, -7.11, 27.04], [-4.82, -7.44, 27.9], [-1.54, 0.85, 27.75], [-8.09, -5.38, 7.75], [-8.08, -1.99, 7.43], [-6.47, -2.59, 8.23], [-6.47, -4.56, 8.35], [-6.47, -5.21, 10.26], [-6.47, -1.97, 10.18], [-8.08, -2.58, 11.1], [-8.08, -4.56, 11.13], [-8.08, -5.2, 12.99], [-8.08, -1.97, 12.99], [-6.46, -2.6, 13.92], [-6.46, -4.57, 13.92], [-6.46, -5.2, 15.79], [-6.46, -1.97, 15.79], [-8.08, -2.6, 16.72], [-8.08, -4.57, 16.72], [-8.08, -5.2, 18.59], [-8.08, -1.97, 18.59], [-6.46, -2.6, 19.52], [-6.46, -4.57, 19.52], [-6.46, -5.2, 21.38], [-6.46, -1.97, 21.38], [-8.08, -2.6, 22.32], [-8.08, -4.57, 22.32], [-8.09, -5.22, 24.16], [-8.1, -1.99, 24.17], [-3.2, -7.8, 25.19], [-3.2, -9.78, 25.15], [-6.54, -5.19, 26.98], [-6.63, -2.11, 26.93], [-8.1, -2.77, 28.29], [-8.12, -4.89, 28.21], [-1.51, -4.45, 40.6], [-6.75, -1.7, 40.37], [-4.04, -2.38, 39.89], [-4.15, -5.08, 38.7], [-7.94, -0.68, 38.28], [-6.63, -3.11, 37.91], [-4.04, -2.42, 36.62], [-2.74, -4.85, 36.22], [-5.45, -5.62, 35.84], [-6.68, -3.05, 34.53], [-4.0, -3.82, 34.19], [-2.69, -6.25, 33.77], [-5.51, -5.56, 32.53], [-5.27, -2.78, 32.11], [-2.63, -3.61, 31.76], [-2.74, -6.27, 30.45], [-6.47, -1.86, 30.09], [-5.12, -4.35, 29.76], [-6.9, -4.45, 40.6], [-5.67, -6.9, 40.37], [-2.96, -7.58, 39.89], [-9.53, -5.08, 38.7], [-6.87, -5.88, 38.28], [-5.56, -8.31, 37.91], [-2.96, -7.62, 36.62], [-8.13, -4.85, 36.22], [-1.14, -0.42, 35.84], [-5.62, -8.26, 34.53], [-2.93, -9.01, 34.18], [-8.09, -6.24, 33.76], [-1.2, -0.36, 32.54], [-4.21, -7.98, 32.14], [-8.02, -3.55, 31.72], [-8.14, -6.06, 30.12], [-5.53, -7.03, 30.2], [-4.31, -9.48, 29.74], [-2.59, 0.75, 40.6], [-1.36, -1.7, 40.37], [-5.12, 2.82, 39.89], [-5.22, 0.12, 38.7], [-2.56, -0.68, 38.28], [-1.25, -3.11, 37.91], [-5.11, 2.79, 36.62], [-3.82, 0.35, 36.22], [-6.53, -0.42, 35.84], [-1.29, -3.06, 34.52], [-5.08, 1.38, 34.17], [-3.78, -1.04, 33.76], [-6.56, -0.34, 32.42], [-6.33, 2.42, 32.03], [-3.7, 1.59, 31.75], [-3.82, -1.07, 30.4], [-1.14, -1.78, 30.19], [-6.41, 0.98, 29.51]], "largest_force_eV_per_A": 0.078}, "notes_on_the_results": {"warnings": ["The Fermi level has reached r²SCAN's own conduction band, whose carriers hold it back, so the barriers are less sure. The edges are read just behind the relaxed atoms.", "A negative barrier's size isn't reliable, since the edges were corrected after the charge had settled, and the k-mesh misses the band's extremum. It means that there is little or no barrier, and that the other is about the gap."]}, "run_times": ["structure search with the learned potential PET-MAD and D3 (214 atoms): 531 s on 16 vCPUs (AMD EPYC).", "r²SCAN+rVV10 potentials and edges of a bulk crystal in our DFT code (4 atoms): 4 s on 16 vCPUs (AMD EPYC).", "HSE06 band edges of a bulk crystal in our DFT code (4 atoms): 13 s on 16 vCPUs (Intel Xeon).", "r²SCAN+rVV10 relaxation of a slab in our DFT code, 3 runs (54 to 214 atoms): 65 to 534 s each on 16 vCPUs (Intel Xeon).", "r²SCAN+rVV10 single point of a slab in our DFT code (214 atoms): 217 s on 60 vCPUs (AMD EPYC).", "r²SCAN+rVV10 single point of a slab in our DFT code, 2 runs (54 to 160 atoms): 21 to 194 s each on 16 vCPUs (AMD EPYC)."]}